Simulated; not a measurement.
{"material": "Pnma CoB(210) on Fm-3m Mg₂Sn(110)", "family": "metals on semiconductors and insulators", "design": {"substrate": "Mg2Sn", "film": "CoB", "fit": 1}, "method": "One abrupt interface between two stoichiometric slabs in vacuum, at 0 K, with the film strained to the substrate. Indices are on the axes of each space group's standard setting. Each crystal was relaxed beforehand in r²SCAN+rVV10 in VASP. The learned potential PET-MAD ranked its faces and endings, and with D3 chose the arrangement, and but for magnetic metals and some other magnets set the film's thinning and inner displacements and each slab's far face, which DFT holds as they are. r²SCAN+rVV10 in our DFT code (PAW, 480 eV, dipole correction) relaxed up to 6 Å on each side of the interface, and the same atoms of each slab alone, for up to three pairs of endings. The values are those of the pair with the highest work of separation less the cost of its two cuts, which is the potential's less what the bare slabs gain in DFT. Band edges are those of the unstrained bulk crystals in HSE06, plus any spin–orbit shift from r²SCAN in VASP, lined up by the atoms' potentials in each slab's middle, and followed to the interface along any field there.", "check_against_measurements": {"summary": "The barriers were compared with published measurements on 249 pairs, whatever face was measured and with a pair's two barriers related by its measured gap, and were 0.45 eV off for electrons and 0.53 for holes (root mean square), with the largest misses on wide gaps. Their differences between two substrates under one metal beat predicting none, though for electrons only narrowly without the gaps of over 5 eV, but those between two metals on one substrate didn't: they were 0.44 eV off against 0.38, though 70% of those measured at 0.2 eV or more had the right sign. The works were compared with those of 62 pairs, mostly from liquid drops on ceramics or glass and then raised by 28% (the median by which the solid metals' calculated surface energies exceed their liquids' measured surface tensions), and were 0.76 J/m² too high on average, most of all on nitrides, SiC and diamond, and their differences were worse than predicting none (1.04 against 0.54 J/m²). The dipole is unchecked. Where two metals' barriers were calculated to differ by 0.65 eV or more, the measured difference was typically a third of that, so a ranking of metals is the calculation's, and may not hold in real contacts. The 25 electron barriers that were calculated at 0.6 eV or less, with 1.5 eV or more for holes, were 0.5 eV too low on average. About a fifth of the library was added after this comparison: most of its magnets, ordered alloys and semimetals, every crystal of over 24 atoms, and those with Pr, Nd or a noble gas. Eleven electron barriers with those metals, seven of them Cr's, were then 0.77 eV off, or 0.43 without Cr on BN, which was 2.2 eV too low. Three more were stopped unfinished.", "properties": {"electron barrier": {"bar": "missed, with an error in a change of substrate of 0.63 eV, against a bar of 0.40 and 1.31 for predicting no change", "least_change_taken_as_resolved": "0.65 eV"}, "hole barrier": {"bar": "missed, with an error in a change of substrate of 0.80 eV, against a bar of 0.40 and 1.71 for predicting no change", "least_change_taken_as_resolved": "0.8 eV"}}, "failed": {"a barrier's change between two metals on one substrate": "an error of 0.44 eV, against a bar of 0.40 and 0.38 for predicting no change", "work of separation": "an error in a change of 1.04 J/m², against a bar of 0.45 and 0.54 for predicting no change"}}, "known_limit": "Against measurements of liquid metals on crystals with a gap, this method's works of separation did worse than predicting no change. They are those of ideal, clean faces, and can be many times the measured ones, above all on diamond, SiC and nitrides. Our DFT code often warns that a k-mesh, which is shifted off Γ, lacks the crystal's symmetry. For 107 bulk crystals with that warning, the HSE06 gaps were within 0.1 eV of VASP's. Its effect on the slabs is untested.", "warnings": ["Nothing tests how far the two crystals would react in time, or whether this interface could be grown. Other faces, endings or oxygen contents can give very different values."], "caution": "Some of these results are doubtful; see the notes after them.", "substrate": {"formula": "Mg2Sn", "space_group": "Fm-3m", "lattice_lengths_A": [6.737, 6.737, 6.737], "face": "(110)", "cells_in_the_ending": 1, "outer_planes_before_relaxing": "Mg₂Sn, Mg₂Sn at 2.4 Å", "on_the_relaxed_bare_face": "each element's outermost atom lies at a depth of 0.0 Å for Sn and 0.3 Å for Mg", "hse06_gap_eV": 0.04, "r2scan_rvv10_gap_without_spin_orbit_coupling_eV": 0.2, "spin_orbit_coupling_included": true, "bare_ionisation_energy_eV": 3.89, "bare_electron_affinity_eV": 3.85}, "film": {"formula": "CoB", "space_group": "Pnma", "lattice_lengths_A": [5.106, 3.041, 3.88], "face": "(210)", "cells_in_the_ending": 1, "outer_planes_before_relaxing": "Co₂B₂, Co₂B₂ at 0.6 Å, Co₂B₂ at 2.0 Å, Co₂B₂ at 2.6 Å", "on_the_relaxed_bare_face": "each element's outermost atom lies at a depth of 0.0 Å for B and 0.2 Å for Co", "note": "The lattice lengths are the unstrained crystal's, and the bare levels the strained film's.", "bare_work_function_eV": 5.35}, "fit": "3 cells of CoB(210) on 3 of Mg₂Sn(110), with [1-20] along [1-1-2], in 96.3 Å² and 234 atoms; the film is strained by +3.9% and +0.3% in the plane and −0.8% along its normal", "values": {"electron_barrier_eV": -0.02, "hole_barrier_eV": 0.06, "work_of_separation_J_per_m2": 2.24, "shortest_distance_across_A": 2.31, "interface_dipole_eV": 1.52}, "standard_errors": {}, "definitions": {"electron_barrier_eV": "The substrate's conduction edge less the Fermi level.", "hole_barrier_eV": "The Fermi level less the substrate's valence edge.", "work_of_separation_J_per_m2": "The energy to part the interface into two relaxed slabs, with the film still strained.", "shortest_distance_across_A": "The shortest distance between an atom of the substrate and one of the film.", "interface_dipole_eV": "How far joining raises the film's levels against the substrate's, from where a common vacuum level puts them."}, "search": ["the learned potential PET-MAD, with D3's dispersion, relaxed 32 placings, and has a work of separation of 2.17 J/m² for this one", "Mg₂Sn ends, before relaxing and in one cell of its face, in Mg₂Sn, Mg₂Sn at 2.4 Å", "CoB ends, before relaxing and in one cell of its face, in Co₂B₂, Co₂B₂ at 0.6 Å, Co₂B₂ at 2.0 Å, Co₂B₂ at 2.6 Å"], "other_endings": [], "bonding": "shortest distance across 2.31 Å (B–Mg, the film's atom first); contacts within 1.17 times their covalent radii and 0.7 Å of both atoms' shortest: B–Mg 7.3 per nm² at 2.31–2.58 Å, B–Sn 2.1 per nm² at 2.47 Å, Co–Mg 16.6 per nm² at 2.48–3.07 Å, Co–Sn 7.3 per nm² at 2.63–2.77 Å", "structure": {"cell_A": [[4.764, 6.737, 0.0], [-9.528, 6.737, 0.0], [0.0, 0.0, 48.0]], "symbols": "Mg Mg Sn Mg Mg Sn Mg Mg Sn Mg Mg Sn Mg Mg Sn Mg Mg Sn Mg Mg Sn Mg Mg Sn Mg Mg Sn Mg Mg Sn Mg Mg Sn Mg Mg Sn Mg Mg Sn Mg Mg Sn Mg Mg Sn Mg Mg Sn Mg Mg Sn Mg Mg Sn Mg Mg Sn Mg Mg Sn Mg Mg Sn Mg Mg Sn Mg Mg Sn Mg Mg Sn Mg Mg Sn Mg Mg Sn Mg Mg Sn Mg Mg Sn Mg Mg Sn Mg Mg Sn B B Co Co Co Co B B B B Co Co Co Co B B B B Co Co Co Co B B B B Co Co Co Co B B B B Co Co Co Co B B B B Co Co Co Co B B B B Co Co Co Co B B B B Co Co Co Co B B B B Co Co Co Co B B B B Co Co Co Co B B B B Co Co Co Co B B B B Co Co Co Co B B B B Co Co Co Co B B B B Co Co Co Co B B B B Co Co Co Co B B B B Co Co Co Co B B B B Co Co Co Co B B B B Co Co Co Co B B", "substrate_atoms": 90, "positions_from_the_learned_potential_A": [[-4.76, 11.65, 7.45], [-4.76, 8.56, 7.45], [-2.38, 10.11, 7.17], [-2.38, 8.47, 9.64], [-2.38, 11.74, 9.63], [-4.77, 6.74, 9.66], [-4.76, 11.79, 12.06], [-4.76, 8.42, 12.06], [-2.38, 10.11, 12.06], [-2.38, 8.42, 14.44], [-7.15, 5.05, 14.44], [-4.76, 6.74, 14.44], [-4.76, 11.79, 16.82], [-4.76, 8.42, 16.82], [-2.38, 10.11, 16.82], [-2.38, 8.42, 19.2], [-7.15, 5.05, 19.2], [-4.76, 6.74, 19.2], [-4.76, 11.79, 21.59], [-4.76, 8.42, 21.59], [-2.38, 10.11, 21.59], [-2.38, 8.42, 23.97], [-2.38, 11.79, 23.97], [-4.76, 6.74, 23.97], [-4.71, 11.78, 26.3], [-4.75, 8.43, 26.27], [-2.37, 10.11, 26.38], [-3.24, 9.14, 28.95], [-6.98, 5.25, 28.78], [-4.52, 6.62, 28.56], [0.0, 4.91, 7.45], [0.0, 1.83, 7.45], [-7.14, 10.11, 7.17], [-7.15, 8.47, 9.64], [2.38, 5.0, 9.63], [4.76, 6.74, 9.66], [0.0, 5.05, 12.06], [-0.0, 1.68, 12.06], [2.38, 3.37, 12.06], [-7.15, 8.42, 14.44], [2.38, 5.05, 14.44], [-0.0, 0.0, 14.44], [-0.0, 5.05, 16.82], [-0.0, 1.68, 16.82], [2.38, 3.37, 16.82], [-7.15, 8.42, 19.2], [2.38, 5.05, 19.2], [-0.0, 0.0, 19.2], [0.0, 5.05, 21.59], [-0.0, 1.68, 21.59], [2.38, 3.37, 21.59], [-7.15, 8.42, 23.97], [2.38, 5.05, 23.97], [-0.0, 0.0, 23.97], [-0.04, 5.08, 26.43], [0.01, 1.78, 26.22], [2.38, 3.45, 26.31], [-7.11, 8.47, 28.54], [2.81, 4.7, 28.93], [-9.46, 6.82, 28.5], [-4.76, 4.91, 7.45], [0.0, 8.56, 7.45], [-2.38, 3.37, 7.17], [-2.38, 1.73, 9.64], [-2.38, 5.0, 9.63], [-0.0, 6.74, 9.66], [-4.76, 5.05, 12.06], [-0.0, 8.42, 12.06], [-2.38, 3.37, 12.06], [-2.38, 1.68, 14.44], [-2.38, 5.05, 14.44], [0.0, 6.74, 14.44], [-4.76, 5.05, 16.82], [-0.0, 8.42, 16.82], [-2.38, 3.37, 16.82], [-2.38, 1.68, 19.2], [-2.38, 5.05, 19.2], [0.0, 6.74, 19.2], [-4.76, 5.05, 21.59], [-0.0, 8.42, 21.59], [-2.38, 3.37, 21.59], [-2.38, 1.68, 23.97], [-2.38, 5.05, 23.97], [-0.0, 6.74, 23.97], [-4.75, 4.97, 26.25], [-0.07, 8.39, 26.4], [-2.4, 3.34, 26.28], [2.43, 8.24, 28.53], [-2.51, 4.47, 28.88], [-0.31, 6.74, 28.89], [-0.53, 8.01, 40.83], [-2.17, 4.11, 40.83], [1.36, 9.12, 40.64], [-1.75, 6.26, 40.64], [-2.39, 8.78, 40.33], [-4.0, 4.86, 40.33], [-0.52, 9.8, 40.37], [-3.66, 6.97, 40.37], [-3.94, 3.27, 38.99], [-0.73, 6.05, 38.99], [-1.99, 4.32, 38.82], [-0.4, 8.24, 38.82], [-1.03, 10.7, 38.4], [-2.64, 6.79, 38.4], [-3.88, 5.0, 38.3], [-2.29, 8.93, 38.3], [-2.55, 5.24, 37.05], [0.66, 8.02, 37.05], [-0.61, 6.25, 36.92], [-3.79, 3.45, 36.92], [-4.43, 5.94, 36.5], [-1.22, 8.74, 36.5], [-2.49, 6.94, 36.35], [-5.7, 4.15, 36.35], [-1.16, 7.21, 35.12], [-2.71, 3.26, 35.12], [0.78, 8.21, 34.97], [-2.42, 5.4, 34.97], [-3.04, 7.9, 34.56], [-4.61, 3.96, 34.56], [-1.09, 8.91, 34.42], [-4.3, 6.12, 34.41], [0.24, 9.17, 33.18], [-1.34, 5.22, 33.18], [-2.61, 3.45, 33.07], [-1.02, 7.36, 33.07], [-1.65, 9.84, 32.65], [-3.22, 5.93, 32.62], [-4.48, 4.15, 32.48], [-2.91, 8.08, 32.49], [-3.15, 4.36, 31.2], [0.04, 7.23, 31.27], [-1.26, 5.37, 31.06], [0.35, 9.34, 31.12], [-5.03, 5.07, 30.69], [-1.81, 7.94, 30.77], [-3.11, 6.12, 30.6], [-1.5, 10.05, 30.59], [-3.71, 10.25, 40.83], [-5.35, 6.36, 40.83], [-1.82, 11.36, 40.64], [-4.93, 8.51, 40.64], [-5.57, 11.02, 40.33], [-7.17, 7.1, 40.33], [-3.69, 12.04, 40.37], [-6.84, 9.21, 40.37], [-7.12, 5.52, 38.99], [-3.91, 8.3, 38.99], [-5.17, 6.56, 38.82], [-3.57, 10.49, 38.82], [-4.2, 12.95, 38.4], [-5.81, 9.03, 38.4], [-7.06, 7.25, 38.3], [-5.47, 11.18, 38.3], [-5.72, 7.48, 37.05], [-2.52, 10.27, 37.05], [-3.78, 8.5, 36.92], [-6.97, 5.7, 36.92], [-7.6, 8.19, 36.5], [-4.4, 10.99, 36.5], [-5.67, 9.19, 36.35], [-8.87, 6.39, 36.35], [-4.33, 9.45, 35.12], [-5.88, 5.51, 35.12], [-2.39, 10.45, 34.97], [-5.6, 7.65, 34.97], [-6.22, 10.14, 34.56], [-7.78, 6.22, 34.56], [-4.28, 11.16, 34.42], [-7.48, 8.37, 34.41], [-2.94, 11.41, 33.2], [-4.51, 7.46, 33.18], [-5.78, 5.67, 33.04], [-4.2, 9.61, 33.07], [-4.83, 12.12, 32.61], [-6.39, 8.17, 32.63], [-7.66, 6.37, 32.48], [-6.11, 10.33, 32.5], [-6.31, 6.59, 31.2], [-3.14, 9.42, 31.25], [-4.4, 7.63, 31.06], [-2.86, 11.5, 31.15], [-8.14, 7.29, 30.71], [-5.07, 10.13, 30.79], [-6.28, 8.37, 30.67], [-4.7, 12.15, 30.54], [2.64, 5.76, 40.83], [1.01, 1.87, 40.83], [4.53, 6.87, 40.64], [1.43, 4.02, 40.64], [0.78, 6.53, 40.33], [-0.82, 2.61, 40.33], [2.66, 7.55, 40.37], [-0.49, 4.72, 40.37], [-0.77, 1.03, 38.99], [2.45, 3.81, 38.99], [1.19, 2.07, 38.82], [2.78, 6.0, 38.82], [2.15, 8.45, 38.4], [0.54, 4.54, 38.4], [-0.71, 2.76, 38.3], [0.88, 6.69, 38.3], [0.63, 2.99, 37.05], [3.83, 5.78, 37.05], [2.57, 4.01, 36.92], [-0.62, 1.21, 36.92], [-1.25, 3.69, 36.5], [1.95, 6.5, 36.5], [0.69, 4.7, 36.35], [-2.52, 1.9, 36.35], [2.02, 4.96, 35.12], [0.47, 1.02, 35.12], [3.96, 5.96, 34.97], [0.76, 3.16, 34.97], [0.14, 5.65, 34.56], [-1.42, 1.71, 34.54], [2.09, 6.67, 34.42], [-1.12, 3.88, 34.42], [3.44, 6.9, 33.17], [1.82, 2.97, 33.17], [0.58, 1.19, 33.03], [2.15, 5.12, 33.06], [1.57, 7.63, 32.64], [-0.05, 3.69, 32.61], [-1.27, 1.87, 32.46], [0.24, 5.84, 32.5], [0.05, 2.13, 31.13], [3.17, 4.93, 31.23], [1.91, 3.12, 31.07], [3.53, 7.05, 31.0], [-1.84, 2.81, 30.78], [1.27, 5.66, 30.77], [0.03, 3.85, 30.56], [1.67, 7.82, 30.66]], "relaxed_positions_A": [[-4.76, 11.65, 7.45], [-4.76, 8.56, 7.45], [-2.38, 10.11, 7.17], [-2.38, 8.47, 9.64], [-2.38, 11.74, 9.63], [-4.77, 6.74, 9.66], [-4.76, 11.79, 12.06], [-4.76, 8.42, 12.06], [-2.38, 10.11, 12.06], [-2.38, 8.42, 14.44], [-7.15, 5.05, 14.44], [-4.76, 6.74, 14.44], [-4.76, 11.79, 16.82], [-4.76, 8.42, 16.82], [-2.38, 10.11, 16.82], [-2.38, 8.42, 19.2], [-7.15, 5.05, 19.2], [-4.76, 6.74, 19.2], [-4.76, 11.79, 21.59], [-4.76, 8.42, 21.59], [-2.38, 10.11, 21.59], [-2.38, 8.42, 23.97], [-2.38, 11.79, 23.97], [-4.76, 6.74, 23.97], [-4.73, 11.77, 26.31], [-4.76, 8.43, 26.28], [-2.39, 10.12, 26.36], [-3.08, 8.98, 28.92], [-7.02, 5.21, 28.8], [-4.6, 6.65, 28.55], [0.0, 4.91, 7.45], [0.0, 1.83, 7.45], [-7.14, 10.11, 7.17], [-7.15, 8.47, 9.64], [2.38, 5.0, 9.63], [4.76, 6.74, 9.66], [0.0, 5.05, 12.06], [0.0, 1.68, 12.06], [2.38, 3.37, 12.06], [-7.15, 8.42, 14.44], [2.38, 5.05, 14.44], [0.0, 0.0, 14.44], [0.0, 5.05, 16.82], [0.0, 1.68, 16.82], [2.38, 3.37, 16.82], [-7.15, 8.42, 19.2], [2.38, 5.05, 19.2], [0.0, 0.0, 19.2], [0.0, 5.05, 21.59], [0.0, 1.68, 21.59], [2.38, 3.37, 21.59], [-7.15, 8.42, 23.97], [2.38, 5.05, 23.97], [0.0, 0.0, 23.97], [-0.06, 5.07, 26.43], [-0.0, 1.78, 26.25], [2.36, 3.46, 26.32], [-7.11, 8.47, 28.57], [2.8, 4.72, 28.94], [-9.46, 6.82, 28.55], [-4.76, 4.91, 7.45], [0.0, 8.56, 7.45], [-2.38, 3.37, 7.17], [-2.38, 1.73, 9.64], [-2.38, 5.0, 9.63], [-0.0, 6.74, 9.66], [-4.76, 5.05, 12.06], [0.0, 8.42, 12.06], [-2.38, 3.37, 12.06], [-2.38, 1.68, 14.44], [-2.38, 5.05, 14.44], [0.0, 6.74, 14.44], [-4.76, 5.05, 16.82], [0.0, 8.42, 16.82], [-2.38, 3.37, 16.82], [-2.38, 1.68, 19.2], [-2.38, 5.05, 19.2], [0.0, 6.74, 19.2], [-4.76, 5.05, 21.59], [0.0, 8.42, 21.59], [-2.38, 3.37, 21.59], [-2.38, 1.68, 23.97], [-2.38, 5.05, 23.97], [0.0, 6.74, 23.97], [-4.77, 4.98, 26.26], [-0.11, 8.38, 26.42], [-2.44, 3.32, 26.29], [2.48, 8.31, 28.58], [-2.58, 4.53, 28.88], [-0.34, 6.71, 28.94], [-0.53, 7.98, 40.85], [-2.16, 4.09, 40.85], [1.36, 9.09, 40.66], [-1.75, 6.24, 40.66], [-2.39, 8.75, 40.35], [-3.99, 4.83, 40.35], [-0.51, 9.77, 40.39], [-3.66, 6.94, 40.38], [-3.94, 3.25, 39.01], [-0.72, 6.03, 39.0], [-1.99, 4.29, 38.84], [-0.39, 8.22, 38.84], [-1.02, 10.68, 38.42], [-2.63, 6.76, 38.42], [-3.88, 4.98, 38.32], [-2.29, 8.91, 38.32], [-2.54, 5.21, 37.06], [0.66, 8.0, 37.06], [-0.6, 6.23, 36.94], [-3.79, 3.43, 36.94], [-4.42, 5.92, 36.52], [-1.22, 8.72, 36.51], [-2.48, 6.92, 36.37], [-5.69, 4.13, 36.36], [-1.15, 7.18, 35.14], [-2.7, 3.24, 35.14], [0.79, 8.19, 34.99], [-2.41, 5.38, 34.99], [-3.01, 7.89, 34.59], [-4.6, 3.97, 34.58], [-1.08, 8.9, 34.45], [-4.29, 6.11, 34.43], [0.28, 9.16, 33.2], [-1.33, 5.22, 33.21], [-2.61, 3.43, 33.07], [-1.0, 7.34, 33.09], [-1.59, 9.84, 32.67], [-3.19, 5.95, 32.67], [-4.46, 4.16, 32.48], [-2.89, 8.07, 32.5], [-3.11, 4.38, 31.23], [0.07, 7.25, 31.32], [-1.22, 5.38, 31.04], [0.39, 9.34, 31.13], [-4.98, 5.08, 30.69], [-1.75, 7.96, 30.82], [-3.1, 6.15, 30.66], [-1.47, 10.05, 30.62], [-3.7, 10.23, 40.85], [-5.34, 6.34, 40.85], [-1.81, 11.34, 40.66], [-4.92, 8.49, 40.66], [-5.56, 11.0, 40.35], [-7.17, 7.08, 40.35], [-3.69, 12.02, 40.39], [-6.83, 9.19, 40.38], [-7.11, 5.5, 39.01], [-3.9, 8.27, 39.0], [-5.16, 6.54, 38.84], [-3.57, 10.47, 38.84], [-4.2, 12.92, 38.42], [-5.81, 9.01, 38.42], [-7.05, 7.23, 38.32], [-5.46, 11.16, 38.32], [-5.72, 7.46, 37.06], [-2.51, 10.25, 37.06], [-3.78, 8.48, 36.94], [-6.97, 5.67, 36.94], [-7.6, 8.16, 36.52], [-4.4, 10.97, 36.51], [-5.66, 9.17, 36.37], [-8.87, 6.37, 36.36], [-4.33, 9.43, 35.14], [-5.88, 5.49, 35.14], [-2.39, 10.43, 34.99], [-5.59, 7.63, 34.99], [-6.19, 10.13, 34.58], [-7.77, 6.22, 34.59], [-4.27, 11.15, 34.43], [-7.47, 8.36, 34.44], [-2.9, 11.4, 33.23], [-4.51, 7.47, 33.21], [-5.77, 5.68, 33.05], [-4.18, 9.59, 33.08], [-4.78, 12.12, 32.65], [-6.41, 8.18, 32.66], [-7.63, 6.37, 32.49], [-6.07, 10.32, 32.49], [-6.27, 6.58, 31.19], [-3.12, 9.43, 31.25], [-4.38, 7.64, 31.09], [-2.83, 11.5, 31.17], [-8.1, 7.32, 30.75], [-5.04, 10.13, 30.78], [-6.25, 8.38, 30.71], [-4.66, 12.15, 30.58], [2.65, 5.74, 40.85], [1.01, 1.84, 40.85], [4.54, 6.85, 40.66], [1.43, 3.99, 40.66], [0.79, 6.51, 40.35], [-0.82, 2.59, 40.35], [2.66, 7.53, 40.39], [-0.48, 4.7, 40.38], [-0.76, 1.0, 39.01], [2.45, 3.78, 39.0], [1.19, 2.05, 38.84], [2.79, 5.97, 38.84], [2.15, 8.43, 38.42], [0.54, 4.52, 38.42], [-0.7, 2.74, 38.32], [0.89, 6.66, 38.32], [0.63, 2.97, 37.06], [3.84, 5.76, 37.06], [2.57, 3.99, 36.94], [-0.61, 1.18, 36.94], [-1.25, 3.67, 36.52], [1.96, 6.48, 36.51], [0.69, 4.67, 36.37], [-2.51, 1.88, 36.36], [2.02, 4.94, 35.14], [0.47, 0.99, 35.14], [3.96, 5.94, 34.99], [0.76, 3.13, 34.99], [0.17, 5.64, 34.59], [-1.42, 1.71, 34.58], [2.1, 6.65, 34.44], [-1.11, 3.86, 34.43], [3.48, 6.9, 33.2], [1.83, 2.98, 33.2], [0.58, 1.2, 33.05], [2.17, 5.1, 33.06], [1.62, 7.61, 32.68], [-0.05, 3.71, 32.64], [-1.26, 1.88, 32.47], [0.27, 5.83, 32.51], [0.07, 2.13, 31.13], [3.22, 4.94, 31.25], [1.94, 3.14, 31.08], [3.55, 7.06, 31.0], [-1.79, 2.86, 30.79], [1.32, 5.71, 30.79], [0.06, 3.86, 30.59], [1.7, 7.82, 30.7]], "largest_force_eV_per_A": 0.033}, "notes_on_the_results": {"warnings": ["r²SCAN all but closes Mg₂Sn's gap, so its edges are less sure.", "A negative barrier's size isn't reliable, since the edges were corrected after the charge had settled, and the k-mesh misses the band's extremum. It means that there is little or no barrier, and that the other is about the gap."]}, "run_times": ["structure search with the learned potential PET-MAD and D3 (234 atoms): 292 s on 16 vCPUs (Intel Xeon).", "r²SCAN+rVV10 potentials and edges of a bulk crystal in our DFT code (3 atoms): 4 s on 16 vCPUs (AMD EPYC).", "HSE06 band edges of a bulk crystal in our DFT code (3 atoms): 6 s on 16 vCPUs (AMD EPYC).", "r²SCAN+rVV10 relaxation of a slab in our DFT code, 3 runs (90 to 234 atoms): 158 to 1,057 s each on 16 vCPUs (Intel Xeon).", "r²SCAN+rVV10 single point of a slab in our DFT code (234 atoms): 562 s on 60 vCPUs (Intel Xeon).", "r²SCAN+rVV10 single point of a slab in our DFT code, 2 runs (90 to 144 atoms): 208 to 212 s each on 16 vCPUs (Intel Xeon)."]}